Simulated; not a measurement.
{"formula": "BaAt2", "space_group": "P-62m", "property": "Bader charges", "method": {"name": "r²SCAN+rVV10, with Bader's analysis of the density", "program": "our DFT code", "known_error": "In our tests on over 100 crystals, our DFT code's and VASP's mean charges of an element differed by 0.01 e in the median, and by about 0.3 e at most, in perchlorates, where our DFT code's match a calculation with all the electrons."}, "notes": ["A Bader charge is not an oxidation state: in a salt it's usually smaller, and in an alloy it also counts how the atoms share the space.", "Our own script averages the atoms' charges, and gives any maximum of the density on a bond between two like atoms of a non-metal or metalloid to those atoms.", "The values leave out spin–orbit coupling.", "The remaining notes are on the crystal's structure and ground state.", "Nearly all the compounds of At from which the hull is built are copies of like elements' compounds, so a missing competing phase is likelier than usual.", "Spin–orbit coupling, left out unless a result names it, is strong in At. In our r²SCAN tests it raised four astatides' formation energies by 0.2 eV per At atom, lowered KAtF₄'s by as much, and narrowed the astatides' gaps by up to 0.9 eV.", "The gap in r²SCAN+rVV10 is typically 20 to 30% too narrow, by our tests.", "With spin–orbit coupling a gap in r²SCAN+rVV10 is usually too narrow, so it needn't be nearer the real one than the gap without."], "values": {"mean_charges_e": {"Ba": 1.47, "At": -0.74}, "mean_basin_volumes_Å3": {"Ba": 29.7, "At": 52.3}}, "structure": {"cell": {"a": 9.411, "c": 5.252}, "sites": [["Ba", "1a", 0, 0, 0], ["Ba", "2d", "1/3", "2/3", 0.5], ["At", "3f", 0.4063, 0, 0], ["At", "3g", 0.7427, 0, 0.5]], "relaxed_in": "r²SCAN+rVV10", "starting_structure": "a guess, made by putting other elements into another crystal's structure, with its cell estimated from like compounds, by learned potentials and a fit to DFT's volumes"}, "ground_state": {"method": "r²SCAN+rVV10", "program": "our DFT code", "energy_above_hull_meV_per_atom": 0, "magnetic_order": "none"}, "run_times": {"this_property": ["Our DFT code, r²SCAN+rVV10 single point with Bader charges (9 atoms, 112 k-points): 62 s on 4 vCPUs (Intel Xeon)."]}}